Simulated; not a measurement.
{"formula": "CuAu6Al", "space_group": "I4/mmm", "property": "orbital make-up of the electronic states", "method": {"name": "r²SCAN, with Löwdin's projections of the states", "program": "our DFT code", "known_error": "In our tests on 61 crystals, our DFT code and VASP agreed within 0.05 eV on a centre and 1 point on a share nine times in ten, but another choice of orbitals often changes a share by 10 to 60% of itself, and typically moves a centre by 0.1 eV, or by 0.3 for an early metal's d and 0.7 for a metal's p."}, "notes": ["Our DFT code projects the states on free atoms' orbitals, made orthogonal by Löwdin's method, and our own script averages over energy, so counts and shares are approximate.", "A shell's centre is the mean energy of the middle 80% of its filled states, over all its element's atoms, and its marks are the means around their 10% and 90% points. Its count includes its share of the bonds, so a formally empty shell has one too.", "Energies are from the Fermi level, and states are counted down to −12 eV, or −17 for Al 3p. A shell may have gaps between its marks, so its centre is a mean and needn't be a level. Weight in a distant band can pull a mark far out, and the centre too.", "Densities of states are of both spins, and are converged to about 5%, except beside narrow peaks and in dips. Those at the Fermi level are averaged over about 0.1 eV, so beside a steep edge they take in its tail.", "These states are calculated without spin–orbit coupling, which would split Au 5d."], "caution": "Some of these results are doubtful; see the notes after them.", "structure": {"cell": {"a": 4.104, "c": 15.532}, "sites": [["Cu", "2a", 0, 0, 0], ["Au", "4e", 0, 0, 0.248], ["Au", "8g", 0, 0.5, 0.1118], ["Al", "2b", 0, 0, 0.5]], "relaxed_in": "r²SCAN", "starting_structure": "a guess, made by putting other elements into another crystal's structure, and relaxing or resizing it with learned potentials"}, "values": {"filled_shells": {"Cu 3d": {"electrons_per_atom": 9.8, "centre_eV": -2.84, "lower_mark_eV": -4.9, "upper_mark_eV": -2.0}, "Au 5d": {"electrons_per_atom": 9.7, "centre_eV": -4.73, "lower_mark_eV": -6.7, "upper_mark_eV": -2.6}, "Al 3p": {"electrons_per_atom": 2.6, "centre_eV": -4.73, "lower_mark_eV": -8.0, "upper_mark_eV": -0.7}}, "states_at_the_fermi_level_per_eV_per_atom": 0.23, "mean_states_per_eV_per_atom_in_ranges_from_the_fermi_level": {"−1.5 to 0 eV": 0.32, "−0.3 to 0 eV": 0.25, "0 to 0.3 eV": 0.24, "0 to 1.5 eV": 0.25}, "shares_at_the_fermi_level_percent": {"Au 5d": 23, "Al 3p": 19, "Cu 3d": 4, "the rest": 54}, "states_at_the_fermi_level_per_eV_per_atom_of_its_element": {"Cu 3d": 0.079, "Au 5d": 0.072, "Al 3p": 0.35}}, "ground_state": {"method": "r²SCAN", "program": "our DFT code", "energy_above_hull_meV_per_atom": 0, "magnetic_order": "none"}, "notes_on_the_results": {"notes": ["Within 1.5 eV of the Fermi level the density of states, per eV and atom and averaged over about 0.1 eV, is highest (0.38) at the lower end of that range. Within 1.5 eV of the Fermi level it is lowest (0.23) at −0.05 eV.", "The rest of the states lies in shells that aren't named, such as most elements' outer s, or in no orbital, as between the atoms. At the Fermi level it is so large that the named shells are a poor description. Most metals' empty p shells aren't projected on, so their neighbours' counts and shares take in part of that weight."]}, "run_times": {"this_property": ["Our DFT code, r²SCAN single point with density of states (8 atoms, 9×9×9 k-mesh, 17×17×17 k-mesh for the density of states): 45 s on 16 vCPUs (Intel Xeon)."]}}